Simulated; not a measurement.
{"series": "Wet etching by water, helped by acetic acid, with 3 further water molecules: Si–N(SiH₃)₂, with NH₂ or F on the centre", "what_changes": "the number of F groups on the centre", "about": "These values are gathered from the members' own records, and the series may have further members that aren't given here. A pair of members is compared in the methods that have both. The methods disagree on it if two put it in opposite orders, each by more than any stated margin, and it's otherwise too close to tell if one is within that margin. Signs are counted likewise. A percentage is null where the mean size is within the margin. Agreement between methods doesn't show that they're right.", "quantities": [{"quantity": "the free-energy barrier at 25 °C, in kJ/mol, as the largest rise from the separate reactants, their complex or an intermediate", "methods_and_checks": ["Each cluster is a free molecule, whose name gives the bond that breaks after a dash, or as atoms 1 and 2 of its SMILES, and one step's rate isn't a film's etch rate. The functionals' values are def2-TZVPD single points by PySCF 2.15.1, in SMD water unless another continuum is named, on B3LYP-D4's structures, which a learned potential proposed, and with B3LYP-D4's vibrations. Any CCSD(T) is Psi4 1.11's DLPNO, with MP2's correction to the basis limit and ωB97M-V's solvation. The separate reactants are the cluster alone, and the etchant with its waters, each at 1 mol/L but for water, which is pure. Every method's barrier is along the path whose top is the lowest found by ωB97M-V, though it may start from a minimum beside that path, and every method's highest free energy is on that same path, which needn't be the lowest by the other methods. These calculations missed their check against measurements. ωB97M-V's barriers are 13 kJ/mol (17%) off on average for molecules in water, and order 49 of 53 clearly different pairs rightly, but its differences are about as far off as the measured ones are large. Against films' etch rates it's 27 kJ/mol (30%) off for Si, Ge and their compounds, and 44 (54%) too low for metals' oxides. It orders only 24 of 35 clear pairs of films rightly, and wrongly makes nitride faster than silica in dilute HF, and Ge slower than Si in H₂O₂.", "Water's own path also runs in such a bath, so a barrier above water's doesn't mean that this etchant slows the step."]}, {"quantity": "the path's highest free energy above the separate reactants at 25 °C, in kJ/mol", "methods_and_checks": ["Each cluster is a free molecule, whose name gives the bond that breaks after a dash, or as atoms 1 and 2 of its SMILES, and one step's rate isn't a film's etch rate. The functionals' values are def2-TZVPD single points by PySCF 2.15.1, in SMD water unless another continuum is named, on B3LYP-D4's structures, which a learned potential proposed, and with B3LYP-D4's vibrations. Any CCSD(T) is Psi4 1.11's DLPNO, with MP2's correction to the basis limit and ωB97M-V's solvation. The separate reactants are the cluster alone, and the etchant with its waters, each at 1 mol/L but for water, which is pure. Every method's barrier is along the path whose top is the lowest found by ωB97M-V, though it may start from a minimum beside that path, and every method's highest free energy is on that same path, which needn't be the lowest by the other methods. These calculations missed their check against measurements. ωB97M-V's barriers are 13 kJ/mol (17%) off on average for molecules in water, and order 49 of 53 clearly different pairs rightly, but its differences are about as far off as the measured ones are large. Against films' etch rates it's 27 kJ/mol (30%) off for Si, Ge and their compounds, and 44 (54%) too low for metals' oxides. It orders only 24 of 35 clear pairs of films rightly, and wrongly makes nitride faster than silica in dilute HF, and Ge slower than Si in H₂O₂.", "Water's own path also runs in such a bath, so a barrier above water's doesn't mean that this etchant slows the step."], "members": [{"member": "Si(NH₂)₃–N(SiH₃)₂", "ωB97M-V": 29.2, "PBE0-D3(BJ)": 25.2, "r²SCAN-D4": 21.9, "LC-ωPBE-D3(BJ)": 27.7, "ωB97M-V in C-PCM": 42.5}, {"member": "SiF₃–N(SiH₃)₂", "ωB97M-V": 41.2, "PBE0-D3(BJ)": 46.7, "r²SCAN-D4": 40.3, "LC-ωPBE-D3(BJ)": 46.7, "ωB97M-V in C-PCM": 45.7}], "agreement": {"margin": 4.0, "all methods": {"on_each_member's_sign": {"agree": 2, "disagree": 0}, "on_each_pair's_order": {"agree": 0, "disagree": 0, "too_close_to_tell": 1}}, "PBE0-D3(BJ) against ωB97M-V": {"on_each_member's_sign": {"agree": 2, "disagree": 0}, "on_each_pair's_order": {"agree": 1, "disagree": 0}, "mean_difference": 0.75, "mean_absolute_difference_as_percent_of_the_mean_size": 13.5, "mean_absolute_difference_in_changes_between_members_as_percent_of_their_mean_size": 79.2}, "r²SCAN-D4 against ωB97M-V": {"on_each_member's_sign": {"agree": 2, "disagree": 0}, "on_each_pair's_order": {"agree": 1, "disagree": 0}, "mean_difference": -4.1, "mean_absolute_difference_as_percent_of_the_mean_size": 11.6, "mean_absolute_difference_in_changes_between_members_as_percent_of_their_mean_size": 53.3}, "LC-ωPBE-D3(BJ) against ωB97M-V": {"on_each_member's_sign": {"agree": 2, "disagree": 0}, "on_each_pair's_order": {"agree": 1, "disagree": 0}, "mean_difference": 2.0, "mean_absolute_difference_as_percent_of_the_mean_size": 9.9, "mean_absolute_difference_in_changes_between_members_as_percent_of_their_mean_size": 58.3}, "ωB97M-V in C-PCM against ωB97M-V": {"on_each_member's_sign": {"agree": 2, "disagree": 0}, "on_each_pair's_order": {"agree": 0, "disagree": 0, "too_close_to_tell": 1}, "mean_difference": 8.9, "mean_absolute_difference_as_percent_of_the_mean_size": 25.3, "mean_absolute_difference_in_changes_between_members_as_percent_of_their_mean_size": 73.3}}}]}